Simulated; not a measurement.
{"property": "segregation of a dopant, solute or vacancy to a planar fault", "host": "Mo", "host_structure": "bcc", "fault": "top of the slip by 1/2[1 -1 1] on (1 1 0)", "guest": "Ti on a site of Mo", "series": ["Guests on sites of Mo at the top of the slip by 1/2[1 -1 1] on (1 1 0) in bcc Mo"], "definition": "A segregation energy is that of the cell with the guest at a site, less that with it at the reference, 10.1 Å from the fault's middle. A negative one means that the fault binds the guest. The crystal has slipped by 0.50 of the vector, where its energy is highest, so a negative one lowers the barrier to slip.", "method": "r²SCAN, with plane waves and PAW, in a fixed periodic cell of 120 sites, in which the faults lie 22 Å apart and the guest 8.9 Å from its images. The learned potential PET-MAD, which knows no charge, relaxed 15 starts, with the guest or its neighbours pushed off each site. r²SCAN relaxed every atom, from each ideal site, keeping each start's symmetry, with each atomic plane's centre held sideways. The plane waves faded out smoothly about a cutoff of 450 eV, with Gaussian smearing of 0.2 eV, and energies are taken to zero width. It was relaxed on 4×3×1 k-points, and its energy is on 7×6×2 (generalised). The DFT code's search for lower electronic states ran on each final structure, on the coarser mesh, and included magnetic ones. PBEsol and RPBE repeated the main sites as single points on r²SCAN's structures, at 330 and 330 eV. The structures were scaled by 0.993 for PBEsol and 1.008 for RPBE, which brings the pure host to that functional's own volume. There is no spin–orbit coupling, and no vibration or temperature. Neighbours are listed out to 3.33 Å, or to 1.22 times the nearest one's distance if that is more.", "known_errors": "These segregation energies haven't been checked against measurements. Wider or longer cells, or denser k-meshes, moved the energies of ten substitutional solutes in nonmagnetic elemental metals by 0.005 eV (5%) on average, and at most by 0.02. Larger cells weren't tried in compounds. A search with three times the starts and no symmetry changed one of 13 cases drawn at random, none of them an interstitial, by over 0.01 eV. That was Ni in TiN, by 0.06, which can leave its site in several directions. A metal's expansion is an estimate, corrected by the finer mesh's stress and a guessed stiffness, and can differ by 0.05 Å from its relaxed structure's.", "segregation_energy_on_the_site_nearest_the_fault's_middle_eV": {"r2SCAN": 0.021, "PBEsol": 0.064, "RPBE": 0.044}, "agreement": "The methods agree on the sign. They span 0.043, or 100% of their mean size.", "lowest_site_near_the_fault": {"height_ang": -5.66, "segregation_energy_eV": {"r2SCAN": 0.019, "PBEsol": 0.022, "RPBE": 0.02}}, "sites": [{"height_ang": -1.21, "segregation_energy_eV": {"r2SCAN": 0.021, "PBEsol": 0.064, "RPBE": 0.044}, "r2SCAN": {"without_the_guest": {"neighbours_ang": "2 Mo at 2.723, 4 Mo at 2.729, 2 Mo at 2.787, 2 Mo at 3.145, 2 Mo at 3.151", "bader_charge_e": -0.01}, "neighbours_ang": "2 Mo at 2.740, 2 Mo at 2.744, 2 Mo at 2.771, 2 Mo at 2.778, 4 Mo at 3.142", "move_off_the_site_ang": 0.01, "bader_charge_e": 1.17, "segregation_on_the_coarser_mesh_eV": 0.014}}, {"height_ang": -3.44, "segregation_energy_eV": {"r2SCAN": 0.109, "PBEsol": 0.119, "RPBE": 0.111}, "r2SCAN": {"without_the_guest": {"neighbours_ang": "4 Mo at 2.723, 4 Mo at 2.729, 4 Mo at 3.146, 2 Mo at 3.151", "bader_charge_e": 0.0}, "neighbours_ang": "2 Mo at 2.734, 6 Mo at 2.743, 4 Mo at 3.131, 2 Mo at 3.147", "move_off_the_site_ang": 0.01, "bader_charge_e": 1.2, "segregation_on_the_coarser_mesh_eV": 0.097}}, {"height_ang": -5.66, "segregation_energy_eV": {"r2SCAN": 0.019, "PBEsol": 0.022, "RPBE": 0.02}, "r2SCAN": {"without_the_guest": {"neighbours_ang": "2 Mo at 2.723, 6 Mo at 2.729, 2 Mo at 3.146, 4 Mo at 3.152", "bader_charge_e": 0.0}, "neighbours_ang": "2 Mo at 2.735, 6 Mo at 2.743, 2 Mo at 3.135, 2 Mo at 3.141, 2 Mo at 3.145", "move_off_the_site_ang": 0.0, "bader_charge_e": 1.2, "segregation_on_the_coarser_mesh_eV": 0.012}}, {"height_ang": -7.89, "segregation_energy_eV": {"r2SCAN": -0.003}, "r2SCAN": {"without_the_guest": {"neighbours_ang": "8 Mo at 2.729, 6 Mo at 3.151", "bader_charge_e": 0.0}, "neighbours_ang": "8 Mo at 2.742, 4 Mo at 3.140, 2 Mo at 3.145", "move_off_the_site_ang": 0.0, "bader_charge_e": 1.2, "segregation_on_the_coarser_mesh_eV": -0.006}}, {"height_ang": -10.11, "role": "the reference", "stands_at_eV": 0.0, "r2SCAN": {"without_the_guest": {"neighbours_ang": "8 Mo at 2.729, 6 Mo at 3.151", "bader_charge_e": 0.0}, "neighbours_ang": "8 Mo at 2.742, 4 Mo at 3.140, 2 Mo at 3.146", "move_off_the_site_ang": 0.0, "bader_charge_e": 1.2}}], "change_in_the_fault's_energy_for_each_percent_of_those_sites_mJ_per_m2": {"about": "It's an estimate for dilute guests spread at random, with no segregation. One part sums the energies on the 6 atomic planes of Mo nearest the fault, and is uncertain by about 0.7, from the reference alone. The other is from the fault's own stress, as each per cent changes the lattice by −0.004%, taken as alike along all axes.", "r2SCAN": 6.7, "its_parts": {"from_the_sites": 6.8, "from_the_lattice": -0.1}}, "relaxation_volume_at_the_reference_from_the_cell's_pressure_r2SCAN_ang3": -0.2, "clean_fault_r2SCAN": {"energy_mJ_per_m2": 1555, "expansion_along_the_normal_ang": 0.18, "volume_for_each_site_ang3": 15.77}, "perfect_crystal_r2SCAN": {"space_group": "Im-3m (229)", "unstrained_cell_to_which_the_indices_refer": {"a_ang": 3.151, "b_ang": 3.151, "c_ang": 3.151, "alpha": 90.0, "beta": 90.0, "gamma": 90.0}, "bulk_modulus_at_fixed_shape_and_sites_GPa": 272}, "structures_r2SCAN": {"about": "The atoms are those nearest the guest, in Å from it, with z along the fault's normal.", "cell_ang": [[7.277, -5.145, 0.0], [1.819, 10.291, 0.0], [0.455, -1.286, 22.457]], "at_a_height_of_-1.21_ang": ["Ti 0.000 0.000 0.000", "Mo 2.737 0.006 -0.006", "Mo 0.904 1.296 -2.241", "Mo -0.910 -1.296 -2.241", "Mo -2.744 -0.005 -0.005", "Mo 0.927 -2.610 -0.013", "Mo -0.934 2.611 -0.012", "Mo 1.366 -0.007 2.417", "Mo -1.373 0.011 2.417", "Mo 1.804 2.570 -0.012", "Mo 1.809 -1.280 -2.226", "Mo -1.816 1.281 -2.224", "Mo -1.811 -2.570 -0.012", "Mo -0.463 -2.564 2.411", "Mo 0.457 2.566 2.412", "Mo 2.272 -2.565 2.417", "Mo -2.278 2.565 2.416", "Mo 3.634 -2.571 -0.016", "Mo -0.003 0.000 -4.457", "Mo 3.635 1.288 -2.236", "Mo 0.002 -3.862 -2.234", "Mo -0.008 3.862 -2.235", "Mo -3.640 -1.287 -2.236", "Mo 3.181 2.566 2.415", "Mo -3.188 -2.567 2.416", "Mo 4.101 0.001 2.420", "Mo 0.452 -1.288 4.642", "Mo -0.458 1.288 4.641"], "at_the_reference": ["Ti 0.000 0.000 0.000", "Mo 0.914 1.293 -2.236", "Mo -0.915 -1.293 -2.236", "Mo 2.742 -0.002 0.002", "Mo 0.914 1.292 2.238", "Mo 0.916 -2.585 0.002", "Mo -2.742 0.001 0.002", "Mo -0.915 -1.293 2.239", "Mo -0.917 2.585 0.002", "Mo -1.813 1.282 -2.219", "Mo 1.812 -1.282 2.221", "Mo 1.813 -1.282 -2.220", "Mo -1.813 1.282 2.222", "Mo 1.816 2.568 0.002", "Mo -1.816 -2.569 0.002", "Mo 0.000 0.000 -4.455", "Mo -0.002 3.861 -2.225", "Mo 3.640 1.285 -2.226", "Mo 3.638 -2.573 0.002", "Mo -3.641 -1.286 -2.226", "Mo 0.003 -3.862 -2.226", "Mo 3.641 1.285 2.228", "Mo -0.003 3.861 2.228", "Mo 0.002 -3.862 2.228", "Mo -3.641 -1.285 2.228", "Mo 0.000 0.000 4.460"]}, "run_times": ["r²SCAN relaxation of the perfect crystal, in the DFT code (1 atoms): 13 s on 8 vCPUs (AMD EPYC).", "r²SCAN single points of the perfect crystal, in the DFT code (10 atoms): 82 s on 8 vCPUs (AMD EPYC).", "r²SCAN relaxations and single points along a slip, in the DFT code (10 atoms): 1,217 s on 16 vCPUs (AMD EPYC).", "a search of a guest's sites and forms on the learned potential PET-MAD (120 atoms): 27 s on 16 vCPUs (AMD EPYC).", "r²SCAN runs of the wide cell without a guest, in the DFT code, 2 runs (120 atoms): 334 to 1,211 s each on 16 vCPUs (AMD EPYC).", "r²SCAN relaxation and single point of a guest at one site, in the DFT code, 5 runs (120 atoms): 1,930 to 3,318 s each on 16 vCPUs (AMD EPYC).", "PBEsol search for the perfect crystal's volume, in the DFT code (1 atoms): 5 s on 8 vCPUs (AMD EPYC).", "PBEsol single points on r²SCAN's structures, in the DFT code, 4 runs (120 atoms): 689 to 877 s each on 16 vCPUs (AMD EPYC).", "RPBE search for the perfect crystal's volume, in the DFT code (1 atoms): 6 s on 8 vCPUs (AMD EPYC).", "RPBE single points on r²SCAN's structures, in the DFT code, 4 runs (120 atoms): 630 to 859 s each on 16 vCPUs (AMD EPYC, Intel Xeon)."]}